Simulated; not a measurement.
{"what": "One Ar atom of 35 eV hits Mo(110), with half a layer of O in threefold hollows (2×1), along the normal, as an ion from a plasma would", "aimed_at": "a point 0.1 Å from the middle of the widest gap between the top atoms", "series": "Other records change one of the energy, the projectile, the angle, the aim and the surface.", "method": "Born–Oppenheimer dynamics on r²SCAN forces from plane-wave PAW DFT in VASP, at a cutoff of 400 eV, with the PAW files Mo_sv_GW, O_GW_new and Ar_GW, the Γ point, Gaussian smearing of 0.2 eV and no dipole correction. Our script moved the atoms by velocity Verlet, with a varying time step. The slab was relaxed in r²SCAN, to forces of 0.03 eV/Å, and starts at rest, with no thermal or zero-point motion. The Ar arrives as a neutral atom with 35 eV far from the surface, and stands for an ion that has been neutralised on its way in. The atoms at the slab's back are on weak springs, with friction and a mass of at least 16 daltons, so that they take up the shock as a deep solid would. Atoms over 5.4 Å to the side of the first contact have a weaker friction, which takes up what would have spread sideways, unless the projectile has touched them or they're off their sites. Spin-polarised states are tried as atoms come loose, but only for H and for those with two or more unpaired electrons when free, and not always for fast ones, which can be taken out from 1 Å beyond a bond's length. If a trial's state is lower, and the atom or group that gains the moment is loose, that gets the difference back as motion, having been pulled back by too high a state. Otherwise the difference is lost. Whatever comes clear of the slab is taken out of the cell, and its energy is corrected for the rest of its way by calculating it and the slab apart. The run ends 60 fs after the last atom had 1 eV or was on its way out, or at a limit of time or steps. It goes on for up to 510 fs after the hardest collision while a halogen, or a projectile heavier than He, is driven in and most of the energy is potential, since it may then rebound. If a bond has changed, an atom other than H is over 2 Å from its place, or the slab has gained or lost an atom, it's then relaxed with its back held, which is a sudden quench.", "surface": "The slab was cut from the bulk crystal, with 4 atomic layers. The lowest 2 are held at the bulk's places. The pattern of O is borrowed from W(110). For this impact it was repeated sideways, to 1.62 times the area and thickened by 2.2 Å of its crystal. The cell is Mo₁₃₀O₁₃, over 182 Å², and 10.0 Å thick. Here only 26 atoms count as its back, and the rest are free.", "known_errors": "This is one trajectory, and no yield or mean. The first collision changes smoothly with the aim and the energy, but what leaves and what damage stays can change wholly with a shift of a few tenths of an Å, as a real surface's vibrations would bring. The surface is undamaged, where one under a plasma is soon disordered. The electrons stay in their ground state, so an ion's neutralisation energy and any heating of the electrons are left out. Along the part of its path that lies no more than 1 Å outside the slab, Lindhard and Scharff's formula puts the projectile's loss to them at 2.9 eV (8% of its energy), which is only a rough guide for so slow an atom. The usual cells' sizes and frictions were tested with the learned potential NEP89 and a ZBL repulsion, on 780 impacts of Ar at 25 to 75 eV on 13 surfaces, against cells of about 800 to 1,500 atoms, which for the amorphous ones were wider but no deeper. The projectile's fate was the same in 97%, and the energy that it kept differed by a mean 0.4% of the impact's. Where either cell lost an atom off its top, both lost as many in about 70%. The counts of broken bonds differed by 28% of their mean. This sort of impact hasn't been checked against measurements.", "depths": "Depths count down from the host's top, which is the highest atom of its own elements in the slab at rest, outside any loose molecule, and are negative above that. Bonds are judged by distance.", "first_atoms_near_the_line_of_flight_in_r²SCAN": [{"atom": "Mo", "depth_Å": 0.08, "off_the_line_by_Å": 1.57, "bonded_to": "10 Mo and 1 O", "its_shortest_bond_Å": 2.03, "Bader_charge_e": 0.36}, {"atom": "Mo", "depth_Å": 0.08, "off_the_line_by_Å": 1.6, "bonded_to": "10 Mo and 1 O", "its_shortest_bond_Å": 2.03, "Bader_charge_e": 0.36}, {"atom": "Mo", "depth_Å": 0.0, "off_the_line_by_Å": 1.77, "bonded_to": "10 Mo and 2 O", "its_shortest_bond_Å": 2.04, "Bader_charge_e": 0.61}, {"atom": "Mo", "depth_Å": 2.27, "off_the_line_by_Å": 0.57, "bonded_to": "14 Mo", "its_shortest_bond_Å": 2.7, "Bader_charge_e": 0.04}], "outcome_in_r²SCAN": "The Ar is reflected, and keeps 4.68 eV (13.4% of its energy). Nothing else leaves within 383 fs. No bond is left broken or new.", "the_trajectory_in_r²SCAN": {"fs": 383, "steps": 154, "the_projectile's_greatest_depth_Å": 0.66, "its_closest_approaches_Å": {"Mo": 1.75, "O": 2.65}, "what_came_clear": [{"what": "Ar", "through": "the top", "clear_after_fs": 165, "kinetic_energy_far_away_eV": 4.68, "degrees_from_the_normal": 11, "turned_by_degrees": 169, "cost_of_the_rest_of_its_way_when_taken_out_eV": 0.03}], "greatest_kinetic_energy_of_one_of_the_slab's_atoms_eV": {"Mo": {"in_the_trajectory": 5.69, "from_a_head-on_collision_of_two_free_atoms": 29.06}, "O": {"in_the_trajectory": 0.55, "from_a_head-on_collision_of_two_free_atoms": 28.59}}, "where_the_energy_is_at_the_end_eV": {"the_motion_of_all_that_left": 4.68, "the_motion_of_all_that_stayed": 7.29, "potential_energy": 13.27, "taken_up_by_friction": 9.84, "lost_by_the_total's_error": -0.09}, "some_steps": {"columns": ["fs", "the projectile's depth, Å", "its kinetic energy, eV", "its nearest atom, Å", "the slab's kinetic energy, eV", "the potential energy, eV"], "rows": [[1.0, -3.84, 35.03, "O 3.78", 0.0, -0.04], [6.0, -3.19, 34.96, "O 3.35", 0.0, 0.0], [11.0, -2.54, 34.56, "O 2.99", 0.0, 0.4], [16.0, -1.89, 33.06, "Mo 2.52", 0.01, 1.89], [21.1, -1.27, 28.45, "Mo 2.07", 0.1, 6.39], [27.8, -0.58, 15.78, "Mo 1.76", 1.7, 17.51], [36.5, 0.02, 7.57, "Mo 1.79", 9.88, 17.49], [51.4, 0.64, 0.49, "Mo 1.77", 15.83, 18.69], [74.4, 0.11, 2.84, "Mo 2.45", 12.05, 20.09], [104.3, -1.1, 4.11, "O 2.75", 9.04, 21.58], [132.5, -2.38, 4.64, "O 3.03", 6.16, 23.27], [159.8, -3.65, 4.71, "O 3.64", 9.1, 19.52], [200.4, null, null, null, 17.07, 10.02], [368.4, null, null, null, 6.84, 14.14]]}}, "the_hardest_collision": {"about": "The step with the greatest force on the projectile, before anything had left. Its potential energy counts from the slab at rest and the projectile far away, and is a single point in each method on r²SCAN's structures. ", "fs": 51.4, "depth_Å": 0.64, "nearest_atom": "Mo", "distance_Å": 1.77, "r²SCAN_force_eV_per_Å": 24.6, "the_projectile's_kinetic_energy_eV": 0.49, "potential_energy_eV": {"r²SCAN": 18.69, "r²SCAN+rVV10": 18.44, "PBEsol": 17.03, "RPBE": 19.59}, "the_methods'_spread": "2.56 eV, which is 7% of the impact's energy"}, "starting_structure": {"about": "36 atoms at and beneath the first contact, relaxed in r²SCAN. All places are in Cartesian Å, with x and y from the aim, and z from the host's top. The line of flight crosses x = y = 0 at z = 0.00.", "cell": [[-9.076, 10.268, 0.0], [-6.353, -12.835, 0.0], [0.0, 0.0, 24.0]], "atoms": ["O 2.62 -0.16 1.12", "O -2.82 -0.16 1.12", "O 1.72 2.41 1.12", "O -1.92 -2.73 1.12", "O -3.73 2.41 1.12", "O 3.53 -2.73 1.12", "O 0.81 4.98 1.12", "Mo -1.38 -1.10 0.00", "Mo -2.29 1.46 0.00", "Mo 3.16 1.46 0.00", "Mo -0.47 -3.67 0.00", "Mo 4.07 -1.10 0.00", "Mo 2.25 4.03 0.00", "Mo -3.20 4.03 0.00", "Mo 1.21 -1.00 -0.08", "Mo 0.30 1.57 -0.08", "Mo 2.12 -3.56 -0.08", "Mo -0.60 4.14 -0.08", "Mo -4.23 -1.00 -0.08", "Mo -3.33 -3.57 -0.08", "Mo -5.14 1.57 -0.08", "Mo 2.22 0.22 -2.22", "Mo 1.31 2.79 -2.22", "Mo -3.23 0.22 -2.22", "Mo -2.32 -2.35 -2.22", "Mo 3.12 -2.35 -2.22", "Mo -4.14 2.79 -2.22", "Mo -0.52 0.23 -2.27", "Mo 0.39 -2.34 -2.27", "Mo -1.43 2.80 -2.27", "Mo 4.02 2.80 -2.27", "Mo 4.92 0.23 -2.27", "Mo 0.41 1.49 -4.49", "Mo 1.32 -1.08 -4.49", "Mo -1.41 -1.06 -4.49", "Mo -2.32 1.51 -4.49"]}, "run_times": ["r²SCAN relaxation in VASP (143 atoms): 10,318 s on 32 vCPUs (AMD EPYC).", "single points of a free atom or molecule in VASP, in several spin states (r²SCAN) (1 atoms): 32 s on 16 vCPUs (AMD EPYC).", "a leg of a r²SCAN trajectory in VASP, 4 runs (144 atoms): 7,339 to 12,373 s each on 32 vCPUs (AMD EPYC).", "single points in VASP (r²SCAN, r²SCAN+rVV10, PBEsol, RPBE), 2 runs (143 to 144 atoms): 1,731 to 1,899 s each on 32 vCPUs (AMD EPYC, Intel Xeon).", "single points of a free atom or molecule in VASP, in several spin states (r²SCAN, r²SCAN+rVV10, PBEsol, RPBE) (1 atoms): 54 s on 16 vCPUs (AMD EPYC).", "r²SCAN relaxation in VASP, after an impact (143 atoms): 3,888 s on 32 vCPUs (AMD EPYC).", "r²SCAN single point in VASP, with Bader's charges by critic2 (143 atoms): 1,373 s on 32 vCPUs (Intel Xeon)."]}